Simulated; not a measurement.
{"formula": "Sc3Zr2", "space_group": "C2/c", "property": "magnetic ground state among collinear orders", "method": {"name": "r²SCAN", "program": "dft", "known_error": "On metals with no moment on V to Ni or in an f shell in our tests, it told rightly whether a magnet has a net moment or is an antiferromagnet in 4 of 7, gave moments to 7 of 18 that have no magnetic order, and made weak magnets' moments several times too large. Its competing phases and elements may have used any of our builds. Put on one zero, their energies agreed within 0.13 meV per atom in nine of ten, but about one magnetic run in fifty ended in another state."}, "caution": "Some of these results are doubtful; see the notes after them.", "values": {"magnetic_order": "none", "kind_of_order_is_decided_in_this_method": true, "net_moment_μB_per_formula_unit": 0.0}, "structure": {"cell": {"a": 10.728, "b": 5.723, "c": 8.343, "beta": 110.36}, "sites": [["Sc", "4e", 0, 0.1634, 0.25], ["Sc", "8f", 0.1983, 0.1655, 0.6507], ["Zr", "8f", 0.0987, 0.3314, 0.9484]], "relaxed_in": "r²SCAN", "starting_structure": "a guess, made by putting other elements into another crystal's structure, and relaxing or resizing it with learned potentials"}, "ground_state": {"method": "r²SCAN", "program": "dft", "energy_above_hull_meV_per_atom": 19}, "notes_on_the_results": {"notes": ["Learned potentials relaxed some other structures of this formula and put them higher, and DFT didn't calculate them, so one may still be lower.", "No lower state came from starting with parallel or opposed spins. The first, coarse run had moments, which died in the relaxation."]}}